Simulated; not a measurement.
{"series": "Paramagnetic pairs with Y on a site of Al in α-Al₂O₃, at the charge 0", "what_changes": "its partner (a small v is a vacancy)", "about": "These values are gathered from the members' own records, and the series may have further members that aren't given here. A pair of members is compared in the methods that have both. The methods disagree on it if two put it in opposite orders, each by more than any stated margin, and it's otherwise too close to tell if one is within that margin. Signs are counted likewise. A percentage is null where the mean size is within the margin. Agreement between methods doesn't show that they're right.", "quantities": [{"quantity": "the principal hyperfine coupling of ²⁷Al, for the shell and along the axis where it's largest in HSE06, in MHz", "methods_and_checks": ["These are calculated by DFT in VASP, in HSE06, a dielectric-dependent PBE0, r²SCAN and PBEsol, all at HSE06's static structure, with no spin–orbit coupling. Even in the hybrids, a small isotropic part can be off by tens of per cent or more for that reason, as each record's tests on radicals show. Each cell has one k-point. For the same spin density a coupling goes as 1/S. Against measured couplings, HSE06's median error in size was 7% for nuclei other than transition-metal guests' own, which passed our check, and 39% for those, which missed it: d³ and d⁵ ions were too small, and the d⁷ and d⁸ ions of Co, Ni and Cu too large."], "members": [{"member": "C_Al, S = 1/2", "HSE06": 17.5, "DD-PBE0": 16.2, "r²SCAN": 18.8, "PBEsol": 24.3}, {"member": "C_O, S = 1", "HSE06": 42.1, "DD-PBE0": 42.6, "r²SCAN": 39.0, "PBEsol": 42.6}, {"member": "Ca_Al, S = 1/2", "HSE06": -17.8, "DD-PBE0": -18.7, "r²SCAN": -15.5, "PBEsol": -14.1}, {"member": "Cl_O, S = 1/2", "note": "never the lowest charge", "HSE06": 177.0, "DD-PBE0": 153.0, "r²SCAN": 204.0, "PBEsol": 168.0}, {"member": "F_O, S = 1/2", "note": "never the lowest charge", "HSE06": 787.0, "DD-PBE0": 788.0, "r²SCAN": 783.0, "PBEsol": 774.0}, {"member": "Ge_Al, S = 1/2", "note": "never the lowest charge", "HSE06": 9.2, "DD-PBE0": 8.6, "r²SCAN": 9.43, "PBEsol": 11.5}, {"member": "H_i, S = 1/2", "note": "never the lowest charge", "HSE06": -31.9, "DD-PBE0": -33.0, "r²SCAN": -32.2, "PBEsol": -20.0}, {"member": "Hf_Al, S = 1/2", "HSE06": 7.44, "DD-PBE0": 6.93, "r²SCAN": 7.64, "PBEsol": 10.5}, {"member": "Mg_Al, S = 1/2", "HSE06": -17.1, "DD-PBE0": -18.1, "r²SCAN": -15.7, "PBEsol": -13.4}, {"member": "N_O, S = 1/2", "HSE06": -30.5, "DD-PBE0": -31.5, "r²SCAN": -31.7, "PBEsol": -28.1}, {"member": "Si_Al, S = 1/2", "note": "never the lowest charge", "HSE06": 12.0, "DD-PBE0": 11.1, "r²SCAN": 12.7, "PBEsol": 16.1}, {"member": "Zn_Al, S = 1/2", "HSE06": -20.7, "DD-PBE0": -21.7, "r²SCAN": -18.5, "PBEsol": -15.3}, {"member": "Zr_Al, S = 1/2", "note": "a small coupling of Zr is rough; the PAW file's error in its metal's a is large", "HSE06": 6.28, "DD-PBE0": 5.87, "r²SCAN": 6.46, "PBEsol": 8.6}, {"member": "v_Al, S = 1/2", "note": "perhaps not the lowest state", "HSE06": -25.7, "DD-PBE0": -26.2, "r²SCAN": -23.8, "PBEsol": -19.4}], "agreement": {"margin": 1.0, "all methods": {"on_each_member's_sign": {"agree": 14, "disagree": 0}, "on_each_pair's_order": {"agree": 87, "disagree": 1, "too_close_to_tell": 3}}, "DD-PBE0 against HSE06": {"on_each_member's_sign": {"agree": 14, "disagree": 0}, "on_each_pair's_order": {"agree": 90, "disagree": 0, "too_close_to_tell": 1}, "mean_difference": -2.27, "mean_absolute_difference_as_percent_of_the_mean_size": 2.9, "mean_absolute_difference_in_changes_between_members_as_percent_of_their_mean_size": 2.6}, "r²SCAN against HSE06": {"on_each_member's_sign": {"agree": 14, "disagree": 0}, "on_each_pair's_order": {"agree": 89, "disagree": 0, "too_close_to_tell": 2}, "mean_difference": 2.06, "mean_absolute_difference_as_percent_of_the_mean_size": 3.8, "mean_absolute_difference_in_changes_between_members_as_percent_of_their_mean_size": 3.7}, "PBEsol against HSE06": {"on_each_member's_sign": {"agree": 14, "disagree": 0}, "on_each_pair's_order": {"agree": 87, "disagree": 1, "too_close_to_tell": 3}, "mean_difference": 2.18, "mean_absolute_difference_as_percent_of_the_mean_size": 6.2, "mean_absolute_difference_in_changes_between_members_as_percent_of_their_mean_size": 4.2}}}, {"quantity": "the principal hyperfine coupling of ¹⁷O, for the shell and along the axis where it's largest in HSE06, in MHz", "methods_and_checks": ["These are calculated by DFT in VASP, in HSE06, a dielectric-dependent PBE0, r²SCAN and PBEsol, all at HSE06's static structure, with no spin–orbit coupling. Even in the hybrids, a small isotropic part can be off by tens of per cent or more for that reason, as each record's tests on radicals show. Each cell has one k-point. For the same spin density a coupling goes as 1/S. Against measured couplings, HSE06's median error in size was 7% for nuclei other than transition-metal guests' own, which passed our check, and 39% for those, which missed it: d³ and d⁵ ions were too small, and the d⁷ and d⁸ ions of Co, Ni and Cu too large."], "members": [{"member": "C_Al, S = 1/2", "HSE06": -45.2, "DD-PBE0": -46.0, "r²SCAN": -52.3, "PBEsol": -40.0}, {"member": "C_O, S = 1", "HSE06": -22.9, "DD-PBE0": -23.0, "r²SCAN": -24.6, "PBEsol": -22.6}, {"member": "Ca_Al, S = 1/2", "HSE06": -249.0, "DD-PBE0": -269.0, "r²SCAN": -251.0, "PBEsol": -171.0}, {"member": "Cl_O, S = 1/2", "note": "never the lowest charge", "HSE06": -53.5, "DD-PBE0": -47.5, "r²SCAN": -66.6, "PBEsol": -76.4}, {"member": "F_O, S = 1/2", "note": "never the lowest charge", "HSE06": -75.2, "DD-PBE0": -74.8, "r²SCAN": -77.2, "PBEsol": -81.8}, {"member": "Ge_Al, S = 1/2", "note": "never the lowest charge", "HSE06": -166.0, "DD-PBE0": -171.0, "r²SCAN": -169.0, "PBEsol": -151.0}, {"member": "H_i, S = 1/2", "note": "never the lowest charge", "HSE06": -70.9, "DD-PBE0": -72.0, "r²SCAN": -74.8, "PBEsol": -68.7}, {"member": "Hf_Al, S = 1/2", "HSE06": -14.2, "DD-PBE0": -14.2, "r²SCAN": -19.6, "PBEsol": -14.1}, {"member": "Mg_Al, S = 1/2", "HSE06": -248.0, "DD-PBE0": -266.0, "r²SCAN": -251.0, "PBEsol": -173.0}, {"member": "N_O, S = 1/2", "HSE06": -24.0, "DD-PBE0": -24.2, "r²SCAN": -26.4, "PBEsol": -23.6}, {"member": "Si_Al, S = 1/2", "note": "never the lowest charge", "HSE06": -114.0, "DD-PBE0": -116.0, "r²SCAN": -121.0, "PBEsol": -106.0}, {"member": "Zn_Al, S = 1/2", "HSE06": -268.0, "DD-PBE0": -287.0, "r²SCAN": -270.0, "PBEsol": -183.0}, {"member": "Zr_Al, S = 1/2", "note": "a small coupling of Zr is rough; the PAW file's error in its metal's a is large", "HSE06": -11.9, "DD-PBE0": -11.9, "r²SCAN": -16.7, "PBEsol": -11.7}, {"member": "v_Al, S = 1/2", "note": "perhaps not the lowest state", "HSE06": -305.0, "DD-PBE0": -322.0, "r²SCAN": -318.0, "PBEsol": -199.0}], "agreement": {"margin": 1.0, "all methods": {"on_each_member's_sign": {"agree": 14, "disagree": 0}, "on_each_pair's_order": {"agree": 88, "disagree": 2, "too_close_to_tell": 1}}, "DD-PBE0 against HSE06": {"on_each_member's_sign": {"agree": 14, "disagree": 0}, "on_each_pair's_order": {"agree": 90, "disagree": 0, "too_close_to_tell": 1}, "mean_difference": -5.49, "mean_absolute_difference_as_percent_of_the_mean_size": 5.4, "mean_absolute_difference_in_changes_between_members_as_percent_of_their_mean_size": 7.8}, "r²SCAN against HSE06": {"on_each_member's_sign": {"agree": 14, "disagree": 0}, "on_each_pair's_order": {"agree": 90, "disagree": 0, "too_close_to_tell": 1}, "mean_difference": -5.03, "mean_absolute_difference_as_percent_of_the_mean_size": 4.2, "mean_absolute_difference_in_changes_between_members_as_percent_of_their_mean_size": 3.4}, "PBEsol against HSE06": {"on_each_member's_sign": {"agree": 14, "disagree": 0}, "on_each_pair's_order": {"agree": 88, "disagree": 1, "too_close_to_tell": 2}, "mean_difference": 24.7, "mean_absolute_difference_as_percent_of_the_mean_size": 24.3, "mean_absolute_difference_in_changes_between_members_as_percent_of_their_mean_size": 36.4}}}]}